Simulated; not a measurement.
{"formula": "Zn(HSeO3)2·4H2O", "space_group": "C2/c", "property": "effective masses", "method": {"name": "r²SCAN+rVV10 without spin–orbit coupling or phonons, as the bare bands' conductivity masses, averaged over each edge's carriers at 300 K", "program": "The DFT code and BoltzTraP2 26.3.1"}, "notes": ["A carrier's mass is the harmonic mean over directions.", "The distance to the next band is the least at one k-point, among the states within 0.1 eV of the edge.", "Coordinates of k are in the reciprocal axes of the conventional cell.", "The remaining notes are on the crystal's structure and ground state.", "The gap in r²SCAN+rVV10 is typically 20 to 30% too narrow, by our tests."], "caution": "Some of these results are doubtful; see the notes after them.", "structure": {"cell": {"a": 14.591, "b": 7.402, "c": 10.988, "beta": 127.15}, "sites": [["Zn", "4e", 0, 0.032, 0.25], ["H", "8f", 0.0598, 0.3814, 0.334], ["H", "8f", 0.0621, 0.3179, 0.8328], ["H", "8f", 0.1754, 0.4319, 0.0641], ["H", "8f", 0.1796, 0.2306, 0.2262], ["H", "8f", 0.231, 0.4872, 0.9832], ["Se", "8f", 0.1373, 0.1327, 0.6111], ["O", "4e", 0, 0.3046, 0.25], ["O", "4e", 0, 0.7586, 0.25], ["O", "8f", 0.1118, 0.0414, 0.1852], ["O", "8f", 0.1424, 0.0331, 0.4783], ["O", "8f", 0.1567, 0.4679, 0.9657], ["O", "8f", 0.2116, 0.356, 0.2396]], "relaxed_in": "r²SCAN+rVV10", "starting_structure": "a guess, made by putting other elements into another crystal's structure, and relaxing or resizing it with learned potentials"}, "values": {"electron_mass_mₑ": 4.2, "electron_masses_by_direction_mₑ": {"at 6° from the normal to the bc plane": 2.1, "along b": 5.3, "at 6° from c": 18}, "electron_density_of_states_mass_mₑ": 6.6, "effective_density_of_conduction_states_at_300_K_per_cm3": 4.3e+20, "conduction_bottom_at": "near k = (0, 0.4, 0)", "distance_to_the_next_conduction_band_eV": 0.02, "hole_mass_mₑ": 6.8, "hole_masses_by_direction_mₑ": {"at 12° from c": 3.2, "at 12° from the normal to the bc plane": 9.6, "along b": 37}, "hole_density_of_states_mass_mₑ": 8.8, "effective_density_of_valence_states_at_300_K_per_cm3": 6.5e+20, "valence_top_at": "Γ", "distance_to_the_next_valence_band_eV": 0.0}, "ground_state": {"method": "r²SCAN+rVV10", "program": "dft", "energy_above_hull_meV_per_atom": 2, "magnetic_order": "none"}, "notes_on_the_results": {"notes": ["HSE06 puts the valence top at zone-boundary point k = (1, 0, 0), so the holes' masses may differ from these."], "on_the_method": {"known_error": "We have no test on bands as narrow as its electrons' and holes', whose masses depend strongly on the functional, and whose real carriers often hop as small polarons."}}, "run_times": {"this_property": ["r²SCAN+rVV10 single point with band energies, 5 runs (46 atoms, 24 k-points): from 16 s (bands at 37 k-points) to 1.7 min (bands at 320 k-points) on 16 vCPUs (Intel Xeon), summing to 5.0 min.", "BoltzTraP2, band interpolation and Boltzmann transport (46 atoms, 12 bands, 536 irreducible k-points): 4 s on 4 vCPUs (AMD EPYC).", "Together these used 81 vCPU-minutes."]}}